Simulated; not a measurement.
{"series": "Defects between the sites in bixbyite In2O3, at the charge +2", "what_changes": "the guest", "about": "These values are gathered from the members' own records, and the series may have further members that aren't given here. A pair of members is compared in the methods that have both. The methods disagree on it if two put it in opposite orders, each by more than any stated margin, and it's otherwise too close to tell if one is within that margin. Signs are counted likewise. A percentage is null where the mean size is within the margin. Agreement between methods doesn't show that they're right.", "quantities": [{"quantity": "the relaxation volume with the Fermi level tied to the conduction band's edge, in Å³", "methods_and_checks": ["Plane-wave PAW DFT, from supercells' stresses, with each method on its own lattice. Against measurements, and as a share of their mean size, HSE06 missed the volumes of 12 dopants in Si, Ge, GaAs and diamond by 20% on average, the pressure shifts of 16 levels in Si, Ge, GaAs and InP by 19%, and the traceless dipoles of 6 defects in Si and diamond by 26%, with every clear sign right. Most of those levels' shifts are largely the band's own. No other host was checked, and so no oxide or nitride."], "members": [{"member": "an interstitial N", "HSE06": 24.5, "DD-r²SCAN": 23.2, "r²SCAN": 23.4}, {"member": "an interstitial O", "HSE06": 23.4, "DD-r²SCAN": 22.2, "r²SCAN": 22.4}], "agreement": {"margin": 0.7, "all methods": {"on_each_member's_sign": {"agree": 2, "disagree": 0}, "on_each_pair's_order": {"agree": 1, "disagree": 0}}, "DD-r²SCAN against HSE06": {"on_each_member's_sign": {"agree": 2, "disagree": 0}, "on_each_pair's_order": {"agree": 1, "disagree": 0}, "mean_difference": -1.25, "mean_absolute_difference_as_percent_of_the_mean_size": 5.2, "mean_absolute_difference_in_changes_between_members_as_percent_of_their_mean_size": 9.1}, "r²SCAN against HSE06": {"on_each_member's_sign": {"agree": 2, "disagree": 0}, "on_each_pair's_order": {"agree": 1, "disagree": 0}, "mean_difference": -1.05, "mean_absolute_difference_as_percent_of_the_mean_size": 4.4, "mean_absolute_difference_in_changes_between_members_as_percent_of_their_mean_size": 9.1}}}]}